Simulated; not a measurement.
{"series": "Bi clusters on bare β-Mo₂N(001)", "what_changes": "the number of atoms", "about": "These values are gathered from the members' own records, and the series may have further members that aren't given here. A pair of members is compared in the methods that have both. The methods disagree on it if two put it in opposite orders, each by more than any stated margin, and it's otherwise too close to tell if one is within that margin. Signs are counted likewise. A percentage is null where the mean size is within the margin. Agreement between methods doesn't show that they're right.", "quantities": [{"quantity": "binding of the last atom, against a lone adatom, in eV", "methods_and_checks": ["Slab DFT in our DFT code, on the lowest flat and heaped clusters that a search with learned potentials and DFT found. Each semilocal method relaxed those, and any hybrid's or VASP's values are single points. A positive binding is a gain. One that breaks or much stretches a bond of the slab counts as reacted, and is used only where no other was found, or where most clusters react. A cluster is heaped if an atom sits on top of others, or stands over 1.2 Å above one and clearly further from the slab, so an upright one counts. Any other is called flat, and can be tilted, puckered or even three-dimensional. Either may be a saddle. This method missed our own marks against measurements. In r²SCAN+rVV10, dimers' binding on metals had a median error of 47% (0.09 eV; always guessing the measured median gives 34%), too strong in 6 of 14, with the right sign in 10 of 11 changes over 0.1 eV. Lone atoms' binding, nearly all on metals, had a median error of 26% (0.53 eV; always guessing the measured median gives 15%), too strong in 21 of 26, with the right sign in 48 of 62 changes over 0.1 eV. Whether the flat cluster of six is the lower gave the observed wetting in 50 of 59 pairs, and wrongly said 'wets' in 9 and 'does not wet' in 0, while guessing that metals alone are wetted gets 50. No nitride, silica or passivated face was among these. The search can miss a form's lowest cluster, and the slab, its mesh or a sheet's cell can be too small. A search of twice the effort from another seed, on 25 random pairs whose surface mostly stays intact, ended over 0.1 eV lower for 8 of 129 structures and as much higher for 1 (by at most 1.2 eV, or 11% of that one's binding against free atoms). It found 6 forms that the first hadn't, and missed 3. With a denser mesh (and a metal one layer thicker) or a wider sheet, the binding per atom of 12 clusters of four against free atoms moved by at most 0.09 eV (2%). Heaped less flat moved by at most 0.11 eV (10% of its mean size), but for one case whose new search missed the lowest heap, by 2.0 eV."], "members": [{"member": "2 atoms", "note": "Its own record lists doubts.", "PBEsol": -1.35, "r²SCAN+rVV10": -1.39, "RPBE": -1.23}, {"member": "3 atoms", "note": "Its own record lists doubts.", "PBEsol": 0.01, "r²SCAN+rVV10": -0.04, "RPBE": 0.0}, {"member": "4 atoms", "note": "Its own record lists doubts.", "PBEsol": -0.24, "r²SCAN+rVV10": -0.32}, {"member": "5 atoms", "note": "Its own record lists doubts.", "PBEsol": -0.25, "r²SCAN+rVV10": -0.32}, {"member": "6 atoms", "note": "Its own record lists doubts.", "PBEsol": -0.36, "r²SCAN+rVV10": -0.33, "RPBE": -0.23}], "agreement": {"margin": 0.05, "all methods": {"on_each_member's_sign": {"agree": 4, "disagree": 0, "too_close_to_tell": 1}, "on_each_pair's_order": {"agree": 7, "disagree": 0, "too_close_to_tell": 3}}, "r²SCAN+rVV10 against PBEsol": {"on_each_member's_sign": {"agree": 4, "disagree": 0, "too_close_to_tell": 1}, "on_each_pair's_order": {"agree": 7, "disagree": 0, "too_close_to_tell": 3}, "mean_difference": -0.042, "mean_absolute_difference_as_percent_of_the_mean_size": 12.2, "mean_absolute_difference_in_changes_between_members_as_percent_of_their_mean_size": 8.8}, "RPBE against PBEsol": {"on_each_member's_sign": {"agree": 2, "disagree": 0, "too_close_to_tell": 1}, "on_each_pair's_order": {"agree": 3, "disagree": 0}, "mean_difference": 0.08, "mean_absolute_difference_as_percent_of_the_mean_size": 15.1, "mean_absolute_difference_in_changes_between_members_as_percent_of_their_mean_size": 10.3}}}, {"quantity": "heaped less flat, for the whole cluster (positive if flat is lower), in eV", "methods_and_checks": ["Slab DFT in our DFT code, on the lowest flat and heaped clusters that a search with learned potentials and DFT found. Each semilocal method relaxed those, and any hybrid's or VASP's values are single points. A positive binding is a gain. One that breaks or much stretches a bond of the slab counts as reacted, and is used only where no other was found, or where most clusters react. A cluster is heaped if an atom sits on top of others, or stands over 1.2 Å above one and clearly further from the slab, so an upright one counts. Any other is called flat, and can be tilted, puckered or even three-dimensional. Either may be a saddle. This method missed our own marks against measurements. In r²SCAN+rVV10, dimers' binding on metals had a median error of 47% (0.09 eV; always guessing the measured median gives 34%), too strong in 6 of 14, with the right sign in 10 of 11 changes over 0.1 eV. Lone atoms' binding, nearly all on metals, had a median error of 26% (0.53 eV; always guessing the measured median gives 15%), too strong in 21 of 26, with the right sign in 48 of 62 changes over 0.1 eV. Whether the flat cluster of six is the lower gave the observed wetting in 50 of 59 pairs, and wrongly said 'wets' in 9 and 'does not wet' in 0, while guessing that metals alone are wetted gets 50. No nitride, silica or passivated face was among these. The search can miss a form's lowest cluster, and the slab, its mesh or a sheet's cell can be too small. A search of twice the effort from another seed, on 25 random pairs whose surface mostly stays intact, ended over 0.1 eV lower for 8 of 129 structures and as much higher for 1 (by at most 1.2 eV, or 11% of that one's binding against free atoms). It found 6 forms that the first hadn't, and missed 3. With a denser mesh (and a metal one layer thicker) or a wider sheet, the binding per atom of 12 clusters of four against free atoms moved by at most 0.09 eV (2%). Heaped less flat moved by at most 0.11 eV (10% of its mean size), but for one case whose new search missed the lowest heap, by 2.0 eV."], "members": [{"member": "4 atoms", "note": "Its own record lists doubts.", "PBEsol": 3.23, "r²SCAN+rVV10": 3.29}, {"member": "6 atoms", "note": "Its own record lists doubts.", "PBEsol": 2.01, "r²SCAN+rVV10": 2.02, "RPBE": 1.54}], "agreement": {"margin": 0.05, "all methods": {"on_each_member's_sign": {"agree": 2, "disagree": 0}, "on_each_pair's_order": {"agree": 1, "disagree": 0}}, "r²SCAN+rVV10 against PBEsol": {"on_each_member's_sign": {"agree": 2, "disagree": 0}, "on_each_pair's_order": {"agree": 1, "disagree": 0}, "mean_difference": 0.035, "mean_absolute_difference_as_percent_of_the_mean_size": 1.3, "mean_absolute_difference_in_changes_between_members_as_percent_of_their_mean_size": 4.1}}}]}